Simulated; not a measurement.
{"series": "Guests on sites of O at the I2 stacking fault on (0 0 0 1) in wurtzite ZnO", "what_changes": "the guest", "about": "These values are gathered from the members' own records, and the series may have further members that aren't given here. A pair of members is compared in the methods that have both. The methods disagree on it if two put it in opposite orders, each by more than any stated margin, and it's otherwise too close to tell if one is within that margin. Signs are counted likewise. A percentage is null where the mean size is within the margin. Agreement between methods doesn't show that they're right.", "quantities": [{"quantity": "the segregation energy on the site nearest the fault's middle, in eV", "methods_and_checks": [{"for": ["a vacancy of O, neutral", "S on a site of O, neutral", "Se on a site of O, neutral", "Te on a site of O, neutral"], "about": "Each energy is against a site far from the fault, and is negative where the fault binds the guest. r²SCAN relaxed a member in the DFT code, with plane waves and PAW, and any other functional is a single point on that structure, scaled to its own volume but for HSE06 and TASK. No segregation energy has been checked against a measurement."}, {"for": ["N on a site of O, at a charge of −1", "P on a site of O, at a charge of −1", "As on a site of O, at a charge of −1", "Sb on a site of O, at a charge of −1"], "about": "Each energy is against a site far from the fault, and is negative where the fault binds the guest. The fault is polar: in r²SCAN an electron's potential energy steps by −0.168 eV across it, as the height rises towards the cation face. So a negative guest lies 0.168 eV higher anywhere below the fault, until free carriers screen the step. Its energies are shifted to count from the crystal on the other side, with the repeated cell's own field taken out. Every method takes r²SCAN's step, so they agree more than they otherwise would. r²SCAN relaxed a member in the DFT code, with plane waves and PAW, and any other functional is a single point on that structure, scaled to its own volume but for HSE06 and TASK. No segregation energy has been checked against a measurement."}, {"for": ["F on a site of O, at a charge of +1", "Br on a site of O, at a charge of +1", "I on a site of O, at a charge of +1"], "about": "Each energy is against a site far from the fault, and is negative where the fault binds the guest. The fault is polar: in r²SCAN an electron's potential energy steps by −0.168 eV across it, as the height rises towards the cation face. So a positive guest lies 0.168 eV higher anywhere above the fault, until free carriers screen the step. Its energies are shifted to count from the crystal on the other side, with the repeated cell's own field taken out. Every method takes r²SCAN's step, so they agree more than they otherwise would. r²SCAN relaxed a member in the DFT code, with plane waves and PAW, and any other functional is a single point on that structure, scaled to its own volume but for HSE06 and TASK. No segregation energy has been checked against a measurement."}], "members": [{"member": "a vacancy of O, neutral", "r2SCAN": -0.013, "HSE06": -0.004, "PBEsol": -0.013}, {"member": "N on a site of O, at a charge of −1", "r2SCAN": 0.052, "HSE06": 0.061, "PBEsol": 0.05}, {"member": "F on a site of O, at a charge of +1", "r2SCAN": 0.064, "HSE06": 0.051, "PBEsol": 0.07}, {"member": "P on a site of O, at a charge of −1", "r2SCAN": -0.049, "HSE06": -0.06, "PBEsol": -0.03}, {"member": "S on a site of O, neutral", "r2SCAN": -0.093, "HSE06": -0.108, "PBEsol": -0.075}, {"member": "As on a site of O, at a charge of −1", "r2SCAN": -0.069, "HSE06": -0.083, "PBEsol": -0.048}, {"member": "Se on a site of O, neutral", "r2SCAN": -0.12, "HSE06": -0.14, "PBEsol": -0.099}, {"member": "Br on a site of O, at a charge of +1", "r2SCAN": -0.028, "HSE06": -0.051, "PBEsol": -0.007}, {"member": "Sb on a site of O, at a charge of −1", "r2SCAN": -0.124, "HSE06": -0.146, "PBEsol": -0.094}, {"member": "Te on a site of O, neutral", "r2SCAN": -0.168, "HSE06": -0.193, "PBEsol": -0.138}, {"member": "I on a site of O, at a charge of +1", "r2SCAN": -0.061, "HSE06": -0.088, "PBEsol": -0.034}], "agreement": {"margin": 0.01, "all methods": {"on_each_member's_sign": {"agree": 9, "disagree": 0, "too_close_to_tell": 2}, "on_each_pair's_order": {"agree": 49, "disagree": 0, "too_close_to_tell": 6}}, "HSE06 against r2SCAN": {"on_each_member's_sign": {"agree": 10, "disagree": 0, "too_close_to_tell": 1}, "on_each_pair's_order": {"agree": 51, "disagree": 0, "too_close_to_tell": 4}, "mean_difference": -0.0138, "mean_absolute_difference_as_percent_of_the_mean_size": 22.4, "mean_absolute_difference_in_changes_between_members_as_percent_of_their_mean_size": 16.1}, "PBEsol against r2SCAN": {"on_each_member's_sign": {"agree": 10, "disagree": 0, "too_close_to_tell": 1}, "on_each_pair's_order": {"agree": 51, "disagree": 0, "too_close_to_tell": 4}, "mean_difference": 0.0174, "mean_absolute_difference_as_percent_of_the_mean_size": 23.2, "mean_absolute_difference_in_changes_between_members_as_percent_of_their_mean_size": 15.0}}}, {"quantity": "the segregation energy on the next site, 2.3 Å from the fault's middle, in eV", "methods_and_checks": [{"for": ["a vacancy of O, neutral", "S on a site of O, neutral", "Se on a site of O, neutral", "Te on a site of O, neutral"], "about": "Each energy is against a site far from the fault, and is negative where the fault binds the guest. r²SCAN relaxed a member in the DFT code, with plane waves and PAW, and any other functional is a single point on that structure, scaled to its own volume but for HSE06 and TASK. No segregation energy has been checked against a measurement."}, {"for": ["N on a site of O, at a charge of −1", "P on a site of O, at a charge of −1", "As on a site of O, at a charge of −1", "Sb on a site of O, at a charge of −1"], "about": "Each energy is against a site far from the fault, and is negative where the fault binds the guest. The fault is polar: in r²SCAN an electron's potential energy steps by −0.168 eV across it, as the height rises towards the cation face. So a negative guest lies 0.168 eV higher anywhere below the fault, until free carriers screen the step. Its energies are shifted to count from the crystal on the other side, with the repeated cell's own field taken out. Every method takes r²SCAN's step, so they agree more than they otherwise would. r²SCAN relaxed a member in the DFT code, with plane waves and PAW, and any other functional is a single point on that structure, scaled to its own volume but for HSE06 and TASK. No segregation energy has been checked against a measurement."}, {"for": ["F on a site of O, at a charge of +1", "Br on a site of O, at a charge of +1", "I on a site of O, at a charge of +1"], "about": "Each energy is against a site far from the fault, and is negative where the fault binds the guest. The fault is polar: in r²SCAN an electron's potential energy steps by −0.168 eV across it, as the height rises towards the cation face. So a positive guest lies 0.168 eV higher anywhere above the fault, until free carriers screen the step. Its energies are shifted to count from the crystal on the other side, with the repeated cell's own field taken out. Every method takes r²SCAN's step, so they agree more than they otherwise would. r²SCAN relaxed a member in the DFT code, with plane waves and PAW, and any other functional is a single point on that structure, scaled to its own volume but for HSE06 and TASK. No segregation energy has been checked against a measurement."}], "members": [{"member": "a vacancy of O, neutral", "r2SCAN": -0.015, "HSE06": -0.005, "PBEsol": -0.014}, {"member": "N on a site of O, at a charge of −1", "r2SCAN": -0.011, "HSE06": -0.017, "PBEsol": -0.005}, {"member": "F on a site of O, at a charge of +1", "r2SCAN": 0.155, "HSE06": 0.157, "PBEsol": 0.152}, {"member": "P on a site of O, at a charge of −1", "r2SCAN": -0.044, "HSE06": -0.065, "PBEsol": -0.028}, {"member": "S on a site of O, neutral", "r2SCAN": -0.041, "HSE06": -0.053, "PBEsol": -0.032}, {"member": "As on a site of O, at a charge of −1", "r2SCAN": -0.043, "HSE06": -0.066, "PBEsol": -0.027}, {"member": "Se on a site of O, neutral", "r2SCAN": -0.045, "HSE06": -0.059, "PBEsol": -0.035}, {"member": "Br on a site of O, at a charge of +1", "r2SCAN": 0.136, "HSE06": 0.134, "PBEsol": 0.135}, {"member": "Sb on a site of O, at a charge of −1", "r2SCAN": -0.031, "HSE06": -0.055, "PBEsol": -0.011}, {"member": "Te on a site of O, neutral", "r2SCAN": -0.033, "HSE06": -0.049, "PBEsol": -0.022}, {"member": "I on a site of O, at a charge of +1", "r2SCAN": 0.164, "HSE06": 0.162, "PBEsol": 0.161}], "agreement": {"margin": 0.01, "all methods": {"on_each_member's_sign": {"agree": 9, "disagree": 0, "too_close_to_tell": 2}, "on_each_pair's_order": {"agree": 36, "disagree": 0, "too_close_to_tell": 19}}, "HSE06 against r2SCAN": {"on_each_member's_sign": {"agree": 10, "disagree": 0, "too_close_to_tell": 1}, "on_each_pair's_order": {"agree": 40, "disagree": 0, "too_close_to_tell": 15}, "mean_difference": -0.00982, "mean_absolute_difference_as_percent_of_the_mean_size": 18.4, "mean_absolute_difference_in_changes_between_members_as_percent_of_their_mean_size": 14.8}, "PBEsol against r2SCAN": {"on_each_member's_sign": {"agree": 10, "disagree": 0, "too_close_to_tell": 1}, "on_each_pair's_order": {"agree": 39, "disagree": 0, "too_close_to_tell": 16}, "mean_difference": 0.00745, "mean_absolute_difference_as_percent_of_the_mean_size": 13.4, "mean_absolute_difference_in_changes_between_members_as_percent_of_their_mean_size": 10.8}}}]}